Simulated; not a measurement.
{"series": "Core-level shifts of Bi in germanium", "what_changes": "its site, its partner and the charge", "about": "These values are gathered from the members' own records, and the series may have further members that aren't given here. A pair of members is compared in the methods that have both. The methods disagree on it if two put it in opposite orders, each by more than any stated margin, and it's otherwise too close to tell if one is within that margin. Signs are counted likewise. A percentage is null where the mean size is within the margin. Agreement between methods doesn't show that they're right.", "quantities": [{"quantity": "its Bi 4f shift, against the line of Bi_Ge(+1) in the same crystal, in eV", "methods_and_checks": ["Each is a ΔSCF shift in VASP, with a whole core hole, on r²SCAN's structure in a cell of 216 sites, and is positive for a higher binding energy. A small v is a vacancy. This method missed its lab check: r²SCAN's shifts of hosts' atoms were a mean 56% off those measured for the same bonds at surfaces, at interfaces and in films, mostly too large at charged defects and too small at neutral ones, and its shifts of guests were 89% off. That of Si–H in silicon had the wrong sign, and no metal's line was checked. Bi's PAW file holds its 5s and 5p shells frozen. It wasn't tested, but in our tests on gas molecules such files made W's and Pt's 4f shifts 31 and 4% larger than all-electron ΔSCF's in PySCF. With one k-point, atoms that should be alike beside a deep defect in silicon can differ in their places and shifts, and the most shifted of them is the one given. This host's narrow gap probably gives it the same error."], "members": [{"member": "Al_Ge–Bi_Ge(0)", "note": "The Bi has 1 Al at 2.68 Å and 3 Ge at 2.68 Å.", "r²SCAN": -0.44, "HSE06": -0.45, "PBEsol": -0.4}, {"member": "As_Ge–Bi_Ge(0)", "note": "The Bi has 3 Ge at 2.71 Å and 1 As at 3.30 Å.", "r²SCAN": -0.75, "HSE06": -0.74, "PBEsol": -0.67}, {"member": "B_Ge–Bi_Ge(0)", "note": "The Bi has 1 B at 2.41 Å and 3 Ge at 2.70 Å.", "r²SCAN": -0.24, "HSE06": -0.24, "PBEsol": -0.21}, {"member": "Bi_Ge–Bi_Ge(0)", "note": "The Bi has 6 Ge at 2.66 to 3.21 Å and 1 Bi at 3.30 Å.", "r²SCAN": -0.84, "HSE06": -0.85, "PBEsol": -0.71}, {"member": "Bi_Ge–C_Ge(+1)", "note": "The Bi has 1 C at 2.39 Å and 3 Ge at 2.73 Å. With the hole the lowest empty level lies only 0.11 eV in r²SCAN above the highest filled one, at this k-point. So some charge may have fallen towards that hole, or another final state may lie close by, and this shift is less sure.", "r²SCAN": 0.21, "HSE06": 0.24}, {"member": "Bi_Ge–C_Ge(-1)", "note": "The Bi has 3 Ge at 2.71 to 2.73 Å and 1 C at 2.72 Å. With the hole the far atoms feel only part of the charge that they do of a hole in the perfect crystal (63% in PBEsol). So some charge may have fallen towards that hole, or another final state may lie close by, and this shift is less sure.", "r²SCAN": -1.03, "HSE06": -1.04, "PBEsol": -0.87}, {"member": "Bi_Ge–F_i(0)", "note": "The Bi has 4 Ge at 2.68 to 2.80 Å.", "r²SCAN": -0.48, "HSE06": -0.49, "PBEsol": -0.44}, {"member": "Bi_Ge–Ga_Ge(0)", "note": "The Bi has 1 Ga at 2.68 Å and 3 Ge at 2.68 Å.", "r²SCAN": -0.44, "HSE06": -0.45, "PBEsol": -0.4}, {"member": "Bi_Ge–H_i(0)", "note": "The Bi has 4 Ge at 2.69 to 3.02 Å.", "r²SCAN": -0.67, "HSE06": -0.66, "PBEsol": -0.6}, {"member": "Bi_Ge–In_Ge(0)", "note": "The Bi has 3 Ge at 2.67 Å and 1 In at 2.81 Å.", "r²SCAN": -0.52, "HSE06": -0.52, "PBEsol": -0.47}, {"member": "Bi_Ge–N_Ge(0)", "note": "The Bi has 3 Ge at 2.69 to 2.70 Å and 1 N at 3.00 Å.", "r²SCAN": -0.81, "HSE06": -0.81, "PBEsol": -0.73}, {"member": "Bi_Ge–P_Ge(0)", "note": "The Bi has 3 Ge at 2.71 Å and 1 P at 3.26 Å.", "r²SCAN": -0.75, "HSE06": -0.74, "PBEsol": -0.67}, {"member": "Bi_Ge–S_Ge(+1)", "note": "The Bi has 3 Ge at 2.69 Å and 1 S at 3.22 Å.", "r²SCAN": -0.61, "HSE06": -0.61, "PBEsol": -0.54}, {"member": "Bi_Ge–S_Ge(-1)", "note": "The Bi has 4 Ge at 2.71 to 3.17 Å and 1 S at 3.19 Å.", "r²SCAN": -0.99, "HSE06": -0.97, "PBEsol": -0.89}, {"member": "Bi_Ge–Si_Ge(+1)", "note": "The Bi has 1 Si at 2.64 Å and 3 Ge at 2.69 Å. With the hole the lowest empty level lies only 0.20 eV in PBEsol above the highest filled one, at this k-point. So some charge may have fallen towards that hole, or another final state may lie close by, and this shift is less sure.", "r²SCAN": 0.03, "HSE06": 0.03, "PBEsol": 0.02}, {"member": "Bi_Ge–Sn_Ge(+1)", "note": "The Bi has 3 Ge at 2.67 to 2.68 Å and 1 Sn at 2.81 Å.", "r²SCAN": -0.09, "HSE06": -0.09, "PBEsol": -0.08}], "agreement": {"margin": 0.1, "all methods": {"on_each_member's_sign": {"agree": 14, "disagree": 0, "too_close_to_tell": 2}, "on_each_pair's_order": {"agree": 101, "disagree": 0, "too_close_to_tell": 19}}, "HSE06 against r²SCAN": {"on_each_member's_sign": {"agree": 14, "disagree": 0, "too_close_to_tell": 2}, "on_each_pair's_order": {"agree": 103, "disagree": 0, "too_close_to_tell": 17}, "mean_difference": 0.00187, "mean_absolute_difference_as_percent_of_the_mean_size": 1.5, "mean_absolute_difference_in_changes_between_members_as_percent_of_their_mean_size": 3.1}, "PBEsol against r²SCAN": {"on_each_member's_sign": {"agree": 13, "disagree": 0, "too_close_to_tell": 2}, "on_each_pair's_order": {"agree": 86, "disagree": 0, "too_close_to_tell": 19}, "mean_difference": 0.0647, "mean_absolute_difference_as_percent_of_the_mean_size": 11.4, "mean_absolute_difference_in_changes_between_members_as_percent_of_their_mean_size": 14.0}}}]}